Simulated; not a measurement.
{"formula": "SrRhZn4", "space_group": "Pmma", "property": "plasma frequency and Fermi velocity", "method": {"name": "r²SCAN", "program": "The DFT code and BoltzTraP2 26.3.1", "known_error": "In our tests on 28 metals, its plasma frequencies missed the measured ones by 13% in the median and were mostly too high, most of all in the magnets Fe and FeSn, at 1.7 and 2.6 times the measured."}, "notes": ["BoltzTraP2 interpolated the bands from 1050 irreducible k-points. The sums over the Fermi surface are at 300 K, without spin–orbit coupling. The plasma frequency is Drude's, unscreened. All electrons are taken to have one mean free path λ, which isn't calculated. Correlations that make electrons heavier are left out."], "structure": {"cell": {"a": 7.839, "b": 4.018, "c": 7.349}, "sites": [["Sr", "2e", 0.25, 0, 0.4003], ["Rh", "2e", 0.25, 0, 0.803], ["Zn", "2a", 0, 0, 0], ["Zn", "2f", 0.25, 0.5, 0.0461], ["Zn", "4j", 0.0574, 0.5, 0.7411]], "relaxed_in": "r²SCAN", "starting_structure": "a guess, made by putting other elements into a known structure and scaling its cell"}, "values": {"plasma_frequency_eV": 3.89, "rms_fermi_velocity_1e5_m_per_s": 5.47, "resistivity_times_mean_free_path_1e-16_ohm_m2": 19.4, "lowest_plasma_frequency_eV": 2.62, "highest_plasma_frequency_eV": 4.78, "resistivity_times_mean_free_path_along_best_axis_1e-16_ohm_m2": 13.7, "resistivity_times_mean_free_path_along_worst_axis_1e-16_ohm_m2": 34.8}, "ground_state": {"method": "r²SCAN", "program": "dft", "energy_above_hull_meV_per_atom": 50, "magnetic_order": "none"}, "notes_on_the_results": {"notes": ["The plasma frequency is 4.78 eV along b, 3.97 along a and 2.62 along c, with a root mean square of 3.89. On their own k-mesh, these sums have 0.37 states per eV and atom at the Fermi level.", "The resistivity times λ is 13.7 × 10⁻¹⁶ Ω m² along b, 18.7 along a and 34.8 along c, with a harmonic mean of 19.4."]}, "run_times": {"this_property": ["r²SCAN single point with band energies, 7 runs (12 atoms, 192 k-points): from 12 s (bands at 72 k-points) to 33 s (bands at 1,050 k-points) on 16 vCPUs (AMD EPYC), summing to 2.2 min.", "BoltzTraP2, band interpolation and Boltzmann transport, 4 runs (12 atoms, 8 bands): from 3 s (72 irreducible k-points) to 9 s (405 irreducible k-points) on 4 vCPUs (Intel Xeon), summing to 24 s.", "Together these used 37 vCPU-minutes."]}}